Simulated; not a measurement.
{"series": "On the (100) face of a rock-salt oxide, GaCl₃ converts the oxide: a metal atom leaves with Cl ligands, and the rest of the reagent stays", "what_changes": "the compound", "about": "These values are gathered from the members' own records, and the series may have further members that aren't given here. A pair of members is compared in the methods that have both. The methods disagree on it if two put it in opposite orders, each by more than any stated margin, and it's otherwise too close to tell if one is within that margin. Signs are counted likewise. A percentage is null where the mean size is within the margin. Agreement between methods doesn't show that they're right.", "quantities": [{"quantity": "the energy of the conversion, in eV", "methods_and_checks": ["A model of a step in thermal atomic layer etching. Materials and reagents are varied systematically, so this pair needn't be a known or workable etch. Each value is the energy of its equation's right side less the left, so a large positive one is a very unfavourable step. What isn't in square brackets is a gas. Each gas is the one written molecule, though some would condense or form dimers, as those of Al and Ga do strongly. A conversion counts from the free reagent and the bare surface, so it includes the binding of all that stays. The merely adsorbed reagent may lie far lower, so a negative value doesn't show that the oxide is etched. Plane-wave PAW DFT, with no zero-point terms. Learned potentials proposed the structures, r²SCAN+rVV10 converged them, and any other method is a single point on those. RPBE has no dispersion term, so can put a state that dispersion binds, as it does a large adsorbed molecule, far too high. This sort of step hasn't been checked against measurements on surfaces. With two or more ligands on the atom, one search alone can miss a far lower form. "], "members": [{"member": "MgO", "note": "[surface] + GaCl₃ → [converted surface, 1 Cl] + MgCl₂.", "r²SCAN+rVV10": 0.36, "HSE06-D3(BJ)": 0.41, "rev-vdW-DF2": 0.47, "RPBE": 0.65, "ωB97M-V": 0.34}, {"member": "NiO", "note": "[surface] + GaCl₃ → [converted surface, 1 Cl] + NiCl₂. HSE06-D3(BJ) is less sure here.", "r²SCAN+rVV10": 0.01, "HSE06-D3(BJ)": -0.1, "rev-vdW-DF2": -0.16, "RPBE": -0.03, "ωB97M-V": -0.04}], "agreement": {"margin": 0.03, "all methods but RPBE": {"on_each_member's_sign": {"agree": 1, "disagree": 0, "too_close_to_tell": 1}, "on_each_pair's_order": {"agree": 1, "disagree": 0}}, "all methods": {"on_each_member's_sign": {"agree": 1, "disagree": 0, "too_close_to_tell": 1}, "on_each_pair's_order": {"agree": 1, "disagree": 0}}, "HSE06-D3(BJ) against r²SCAN+rVV10": {"on_each_member's_sign": {"agree": 1, "disagree": 0, "too_close_to_tell": 1}, "on_each_pair's_order": {"agree": 1, "disagree": 0}, "mean_difference": -0.03, "mean_absolute_difference_as_percent_of_the_mean_size": 43.2, "mean_absolute_difference_in_changes_between_members_as_percent_of_their_mean_size": 45.7}, "rev-vdW-DF2 against r²SCAN+rVV10": {"on_each_member's_sign": {"agree": 1, "disagree": 0, "too_close_to_tell": 1}, "on_each_pair's_order": {"agree": 1, "disagree": 0}, "mean_difference": -0.03, "mean_absolute_difference_as_percent_of_the_mean_size": 75.7, "mean_absolute_difference_in_changes_between_members_as_percent_of_their_mean_size": 80.0}, "ωB97M-V against r²SCAN+rVV10": {"on_each_member's_sign": {"agree": 1, "disagree": 0, "too_close_to_tell": 1}, "on_each_pair's_order": {"agree": 1, "disagree": 0}, "mean_difference": -0.035, "mean_absolute_difference_as_percent_of_the_mean_size": 18.9, "mean_absolute_difference_in_changes_between_members_as_percent_of_their_mean_size": 8.6}, "RPBE against r²SCAN+rVV10": {"on_each_member's_sign": {"agree": 1, "disagree": 0, "too_close_to_tell": 1}, "on_each_pair's_order": {"agree": 1, "disagree": 0}, "mean_difference": 0.125, "mean_absolute_difference_as_percent_of_the_mean_size": 89.2, "mean_absolute_difference_in_changes_between_members_as_percent_of_their_mean_size": 94.3}}}]}